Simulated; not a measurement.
{"material": "Fd-3m Ag₂MoO₄(111) on R-3m RbLuS₂(0001)", "family": "junctions of semiconductors and insulators", "design": {"substrate": "RbLuS2", "film": "Ag2MoO4", "fit": 1}, "method": "One abrupt interface between two stoichiometric slabs in vacuum, at 0 K, with the film strained to the substrate. Indices are on the axes of each space group's standard setting. Each crystal was relaxed beforehand in r²SCAN+rVV10 in VASP. The learned potential PET-MAD ranked its faces and endings, and with D3 chose the arrangement, and but for magnetic metals and some other magnets set the film's thinning and inner displacements and each slab's far face, which DFT holds as they are. r²SCAN+rVV10 in our DFT code (PAW, 480 eV, dipole correction) relaxed up to 6 Å on each side of the interface, and the same atoms of each slab alone, for up to three pairs of endings. The values are those of the pair with the highest work of separation less the cost of its two cuts, which is the potential's less what the bare slabs gain in DFT. Band edges are those of the unstrained bulk crystals in HSE06, plus any spin–orbit shift from r²SCAN in VASP, lined up by the atoms' potentials in each slab's middle, and followed to the interface along any field there.", "check_against_measurements": {"summary": "The valence offsets were compared with published measurements on 103 pairs, whatever face was measured, and the conduction offsets on 40, many of them derived from measured gaps. They were 0.91 and 0.93 eV off (root mean square). Half of the valence offsets were within 0.38 eV, but 19 missed by over 1 eV, and the worst by 3.9 eV. Sorted afterwards, those with a face that is said to be made neutral by a partly filled plane, or with a warning of a field, did no better than predicting no change, and those with a gap of over 6 eV were about 1.2 eV off. The work and the dipole are unchecked. About a fifth of the library was added after this comparison: most of its magnets, ordered alloys and semimetals, every crystal of over 24 atoms, and those with Pr, Nd or a noble gas.", "properties": {"valence offset": {"bar": "missed, with a mean error in a change of 0.92 eV, against a bar of 0.35 and 1.76 for predicting no change", "least_change_taken_as_resolved": "0.95 eV"}, "conduction offset": {"bar": "missed, with a mean error in a change of 0.70 eV, against a bar of 0.35 and 1.42 for predicting no change", "least_change_taken_as_resolved": "0.95 eV"}}}, "known_limit": "Where our DFT code holds a lanthanide's 4f shell in the core, it uses pslibrary's PAW files with an added f projector. That projector was set by agreement with VASP, so a repeat in VASP isn't wholly independent. Our DFT code often warns that a k-mesh, which is shifted off Γ, lacks the crystal's symmetry. For 107 bulk crystals with that warning, the HSE06 gaps were within 0.1 eV of VASP's. Its effect on the slabs is untested.", "warnings": ["The 4f electrons of Lu are held in the core, as for a trivalent atom, by pslibrary's PAW files with an added f projector that was set by agreement with VASP.", "Nothing tests how far the two crystals would react in time, or whether this interface could be grown. Other faces, endings or oxygen contents can give very different values."], "caution": "Some of these results are doubtful; see the notes after them.", "substrate": {"formula": "RbLuS2", "space_group": "R-3m", "lattice_lengths_A": [3.949, 3.949, 22.801], "face": "(0001)", "cells_in_the_ending": 2, "outer_planes_before_relaxing": "Rb, S₂ at 2.4 Å", "on_the_relaxed_bare_face": "each element's outermost atom lies at a depth of 0.0 Å for Rb, 2.0 Å for S and 3.5 Å for Lu", "hse06_gap_eV": 3.23, "r2scan_rvv10_gap_without_spin_orbit_coupling_eV": 2.69, "spin_orbit_coupling_included": true, "bare_ionisation_energy_eV": 1.86, "bare_electron_affinity_eV": -1.37}, "film": {"formula": "Ag2MoO4", "space_group": "Fd-3m", "lattice_lengths_A": [9.24, 9.24, 9.24], "face": "(111)", "cells_in_the_ending": 2, "outer_planes_before_relaxing": "Ag₃, O₈ at 1.4 Å, Mo₂ at 2.0 Å, Ag₂ at 2.7 Å", "on_the_relaxed_bare_face": "each element's outermost atom lies at a depth of 0.0 Å for O, 0.4 Å for Ag and 1.0 Å for Mo", "note": "The lattice lengths are the unstrained crystal's, and the bare levels the strained film's.", "hse06_gap_eV": 3.5, "r2scan_rvv10_gap_without_spin_orbit_coupling_eV": 2.34, "spin_orbit_coupling_included": true, "bare_ionisation_energy_eV": 6.79, "bare_electron_affinity_eV": 3.3}, "fit": "2 cells of Ag₂MoO₄(111) on 6 of RbLuS₂(0001), with [1-10] along [1-100], in 81.0 Å² and 184 atoms; the film is strained by +4.7% and +4.7% in the plane and −6.2% along its normal", "values": {"valence_offset_eV": -0.69, "conduction_offset_eV": -0.42, "work_of_separation_J_per_m2": 1.29, "shortest_distance_across_A": 2.54, "interface_dipole_eV": 4.24, "alignment": "staggered (type II), with the lower conduction edge in Ag₂MoO₄ and the higher valence edge in RbLuS₂"}, "standard_errors": {}, "definitions": {"valence_offset_eV": "The film's valence edge less the substrate's.", "conduction_offset_eV": "The film's conduction edge less the substrate's.", "work_of_separation_J_per_m2": "The energy to part the interface into two relaxed slabs, with the film still strained.", "shortest_distance_across_A": "The shortest distance between an atom of the substrate and one of the film.", "interface_dipole_eV": "How far joining raises the film's levels against the substrate's, from where a common vacuum level puts them."}, "search": ["the learned potential PET-MAD, with D3's dispersion, relaxed 32 placings of 2 pairs of endings, and has a work of separation of 1.26 J/m² for this one", "RbLuS₂(0001) is made neutral by a partly filled outer plane, and ends, before relaxing and in 2 cells of its face, in Rb, S₂ at 2.4 Å", "Ag₂MoO₄(111) is made neutral by a partly filled outer plane, and ends, before relaxing and in 2 cells of its face, in Ag₃, O₈ at 1.4 Å, Mo₂ at 2.0 Å, Ag₂ at 2.7 Å"], "other_endings": ["in the same DFT with Ag₂MoO₄ ending in O₂, Ag at 1.1 Å, Mo₂ at 1.8 Å, O₆ at 2.4 Å, which ranks 0.99 J/m² behind: valence offset −1.84 eV, conduction offset −1.58 eV, dipole +4.43 eV and work of separation 0.45 J/m², with a bare ionisation energy of 8.13 eV for Ag₂MoO₄ and O–Rb nearest across (its joined cell's furthest atom, of Rb, moved 2.49 Å; less sure, for next to no gap in the joined cell, states deep in a bare slab's gap, a rearranged joined cell and a rearranged bare slab)"], "bonding": "shortest distance across 2.54 Å (Ag–S, the film's atom first); contacts within 1.17 times their covalent radii and 0.7 Å of both atoms' shortest: Ag–S 7.4 per nm² at 2.54–2.61 Å, O–Rb 11.1 per nm² at 2.71–2.91 Å", "structure": {"cell_A": [[-5.923, -3.42, 0.0], [5.923, -10.259, 0.0], [0.0, 0.0, 57.6]], "symbols": "Rb S S Lu Lu S S Rb Rb S S Lu Lu S S Rb Rb S S Lu Lu S S Rb Rb S S Lu Lu S S Rb Rb S S Lu Lu S S Rb Rb S S Lu Lu S S Rb Rb S S Lu Lu S S Rb Rb S S Lu Lu S S Rb Rb S S Lu Lu S S Rb Ag Ag Ag O O O O O O O O Mo Mo Ag Ag Mo Mo O O O O O O O O Ag Ag Ag Ag Ag Ag O O O O O O O O Mo Mo Ag Ag Mo Mo O O O O O O O O Ag Ag Ag Ag Ag Ag O O O O O O O O Mo Mo Ag Ag Mo Mo O O O O O O O O Ag Ag Ag Ag Ag Ag O O O O O O O O Mo Mo Ag Ag Mo Mo O O O O O O O O Ag Ag Ag", "substrate_atoms": 72, "positions_from_the_learned_potential_A": [[-0.02, -6.85, 7.3], [-1.98, -7.98, 9.37], [-0.0, -4.56, 9.37], [1.98, -5.69, 10.81], [-2.0, -5.71, 10.83], [0.0, -6.84, 12.28], [1.96, -3.42, 12.28], [-0.0, -4.56, 14.59], [-1.97, -7.98, 14.59], [-1.97, -5.7, 16.95], [1.97, -5.7, 16.95], [-3.95, -6.84, 18.39], [-0.0, -6.84, 18.39], [-0.0, -4.56, 19.84], [-1.97, -7.98, 19.84], [1.97, -5.7, 22.2], [-1.97, -5.7, 22.2], [0.01, -6.84, 24.51], [1.98, -3.43, 24.51], [-1.96, -7.97, 25.94], [-0.02, -4.52, 25.97], [1.99, -5.71, 27.46], [-1.98, -5.7, 27.36], [-3.94, -6.76, 29.73], [-2.0, -3.43, 7.3], [-3.96, -4.56, 9.37], [3.95, -11.4, 9.37], [0.01, -2.28, 10.81], [1.95, -12.55, 10.83], [-1.97, -3.42, 12.28], [5.91, -10.26, 12.28], [-1.97, -1.14, 14.59], [-3.95, -4.56, 14.59], [-3.95, -2.28, 16.95], [0.0, -2.28, 16.95], [-5.92, -3.42, 18.39], [-1.97, -3.42, 18.39], [-1.97, -1.14, 19.84], [-3.95, -4.56, 19.84], [-0.0, -2.28, 22.2], [-3.95, -2.28, 22.2], [-1.98, -3.42, 24.51], [5.91, -10.26, 24.52], [-4.0, -4.54, 25.99], [-1.99, -1.17, 26.02], [-0.01, -2.29, 27.4], [-3.96, -2.29, 27.42], [-2.08, -3.59, 29.8], [1.95, -10.27, 7.3], [-0.01, -11.4, 9.37], [1.97, -7.98, 9.37], [3.96, -9.11, 10.81], [-0.02, -9.13, 10.83], [1.98, -10.25, 12.28], [3.94, -6.84, 12.28], [1.97, -7.98, 14.59], [-0.0, -11.4, 14.59], [0.0, -9.12, 16.95], [3.95, -9.12, 16.95], [-1.97, -10.26, 18.39], [1.97, -10.26, 18.39], [1.97, -7.98, 19.84], [-0.0, -11.4, 19.84], [3.95, -9.12, 22.2], [-0.0, -9.12, 22.2], [1.98, -10.26, 24.52], [-1.97, -10.26, 24.52], [0.02, -11.44, 26.0], [2.01, -7.99, 25.97], [3.95, -9.13, 27.43], [0.01, -9.1, 27.39], [1.9, -10.15, 29.82], [0.38, -6.89, 49.43], [-0.16, -11.15, 49.88], [-5.51, -3.69, 49.94], [-3.2, -6.97, 48.92], [-3.55, -4.15, 49.26], [-0.87, -5.28, 48.97], [1.99, -10.85, 49.5], [2.03, -8.02, 49.92], [4.48, -9.44, 50.3], [-0.87, -9.15, 49.09], [-0.98, -1.88, 48.97], [-2.59, -5.41, 48.48], [2.96, -9.37, 49.32], [1.44, -12.4, 47.79], [1.24, -4.88, 47.74], [-1.1, -9.21, 47.35], [-0.85, -1.79, 47.25], [-2.72, -5.24, 46.68], [3.28, -9.14, 47.6], [-0.5, -7.7, 46.69], [-0.08, -10.54, 46.72], [3.08, -6.0, 46.93], [0.05, -0.31, 46.8], [0.02, -3.24, 46.66], [-2.51, -1.77, 46.58], [2.16, -10.23, 45.57], [-3.74, -3.56, 45.33], [4.83, -8.77, 45.46], [-3.72, -6.88, 45.36], [2.01, -7.31, 45.54], [-0.66, -5.38, 45.54], [-1.64, -10.09, 44.08], [-1.62, -7.14, 44.1], [0.84, -8.59, 44.11], [-1.64, -3.25, 44.08], [4.3, -10.56, 44.1], [0.84, -1.75, 44.11], [1.19, -12.02, 44.16], [1.19, -5.18, 44.16], [-0.82, -8.61, 43.52], [-0.82, -1.77, 43.52], [-2.77, -5.18, 42.95], [3.15, -8.6, 42.95], [1.2, -12.01, 42.36], [1.2, -5.17, 42.36], [-0.81, -8.6, 41.72], [-0.81, -1.77, 41.72], [2.03, -10.53, 41.8], [-3.92, -3.23, 41.79], [-0.46, -12.03, 41.77], [2.03, -3.69, 41.8], [2.0, -6.65, 41.79], [-0.46, -5.19, 41.77], [-1.79, -3.47, 40.44], [-1.78, -6.89, 40.44], [-4.75, -5.18, 40.44], [-1.79, -10.31, 40.44], [4.14, -10.31, 40.44], [1.18, -8.6, 40.44], [-5.59, -3.25, 39.08], [0.35, -10.56, 39.09], [2.82, -12.01, 39.11], [0.33, -6.67, 39.08], [0.35, -3.72, 39.09], [2.82, -5.17, 39.11], [-2.76, -5.18, 39.15], [3.16, -8.6, 39.15], [1.15, -12.03, 38.52], [1.15, -5.19, 38.52], [-0.8, -8.6, 37.94], [-0.8, -1.76, 37.94], [-2.75, -5.17, 37.36], [3.17, -8.59, 37.36], [1.17, -12.02, 36.72], [1.17, -5.19, 36.72], [-1.92, -3.69, 36.8], [-1.95, -6.65, 36.79], [-4.41, -5.19, 36.76], [4.0, -7.11, 36.8], [3.98, -10.07, 36.79], [1.51, -8.61, 36.76], [-0.11, -7.11, 35.46], [-0.22, -10.2, 35.31], [-2.74, -8.66, 35.32], [-5.8, -3.38, 35.48], [0.2, -3.49, 35.48], [-2.77, -1.75, 35.59], [-3.55, -6.74, 34.16], [-3.61, -3.82, 34.19], [-1.04, -5.23, 34.0], [1.62, -10.04, 34.0], [1.84, -7.05, 34.19], [4.2, -8.67, 34.18], [-0.86, -8.5, 33.3], [-0.86, -1.71, 34.23], [-2.77, -5.26, 33.54], [2.56, -8.55, 33.55], [1.47, -12.16, 33.26], [0.93, -5.07, 32.94], [-1.42, -8.51, 31.63], [-0.83, -1.57, 32.44], [-2.93, -5.22, 31.81], [2.69, -8.44, 31.81], [-0.85, -7.1, 30.74], [-0.82, -9.95, 30.69], [2.75, -5.13, 31.61], [-5.84, -3.53, 31.93], [-0.07, -2.98, 31.74], [-2.47, -1.5, 31.78], [-0.72, -11.89, 31.46], [3.97, -6.9, 28.65], [0.03, -6.8, 28.67]], "relaxed_positions_A": [[-0.02, -6.85, 7.3], [-1.98, -7.98, 9.37], [-0.0, -4.56, 9.37], [1.98, -5.69, 10.81], [-2.0, -5.71, 10.83], [0.0, -6.84, 12.28], [1.96, -3.42, 12.28], [0.0, -4.56, 14.59], [-1.97, -7.98, 14.59], [-1.97, -5.7, 16.95], [1.97, -5.7, 16.95], [-3.95, -6.84, 18.39], [0.0, -6.84, 18.39], [0.0, -4.56, 19.84], [-1.97, -7.98, 19.84], [1.97, -5.7, 22.2], [-1.97, -5.7, 22.2], [0.01, -6.84, 24.57], [1.97, -3.43, 24.55], [-1.97, -7.96, 25.98], [-0.03, -4.52, 25.99], [1.97, -5.69, 27.51], [-2.0, -5.7, 27.4], [-4.03, -6.71, 29.8], [-2.0, -3.43, 7.3], [-3.96, -4.56, 9.37], [3.95, -11.4, 9.37], [0.01, -2.28, 10.81], [1.95, -12.55, 10.83], [-1.97, -3.42, 12.28], [5.91, -10.26, 12.28], [-1.97, -1.14, 14.59], [-3.95, -4.56, 14.59], [-3.95, -2.28, 16.95], [0.0, -2.28, 16.95], [-5.92, -3.42, 18.39], [-1.97, -3.42, 18.39], [-1.97, -1.14, 19.84], [-3.95, -4.56, 19.84], [0.0, -2.28, 22.2], [-3.95, -2.28, 22.2], [-1.99, -3.43, 24.54], [5.9, -10.25, 24.54], [-4.01, -4.54, 26.0], [-2.0, -1.17, 26.02], [-0.03, -2.29, 27.4], [-3.97, -2.28, 27.41], [-2.11, -3.51, 29.76], [1.95, -10.27, 7.3], [-0.01, -11.4, 9.37], [1.97, -7.98, 9.37], [3.96, -9.11, 10.81], [-0.02, -9.13, 10.83], [1.98, -10.25, 12.28], [3.94, -6.84, 12.28], [1.97, -7.98, 14.59], [0.0, -11.4, 14.59], [0.0, -9.12, 16.95], [3.95, -9.12, 16.95], [-1.97, -10.26, 18.39], [1.97, -10.26, 18.39], [1.97, -7.98, 19.84], [0.0, -11.4, 19.84], [3.95, -9.12, 22.2], [0.0, -9.12, 22.2], [1.96, -10.25, 24.56], [-1.98, -10.25, 24.57], [0.01, -11.43, 26.01], [2.0, -7.99, 26.0], [3.95, -9.13, 27.46], [0.02, -9.1, 27.43], [1.94, -10.21, 29.84], [0.38, -6.91, 49.36], [-0.16, -11.17, 49.81], [-5.5, -3.71, 49.87], [-3.2, -6.98, 48.84], [-3.55, -4.17, 49.18], [-0.87, -5.3, 48.9], [2.0, -10.87, 49.43], [2.04, -8.04, 49.85], [4.48, -9.46, 50.23], [-0.87, -9.17, 49.02], [-0.98, -1.9, 48.9], [-2.58, -5.43, 48.4], [2.96, -9.39, 49.24], [1.44, -12.41, 47.71], [1.24, -4.89, 47.67], [-1.09, -9.23, 47.27], [-0.85, -1.81, 47.17], [-2.71, -5.25, 46.61], [3.28, -9.16, 47.53], [-0.49, -7.72, 46.62], [-0.07, -10.56, 46.64], [3.09, -6.02, 46.85], [0.06, -0.33, 46.72], [0.02, -3.25, 46.59], [-2.51, -1.79, 46.5], [2.16, -10.25, 45.49], [-3.73, -3.58, 45.25], [4.83, -8.79, 45.38], [-3.72, -6.9, 45.28], [2.01, -7.33, 45.46], [-0.65, -5.4, 45.47], [-1.64, -10.11, 44.01], [-1.62, -7.15, 44.02], [0.85, -8.61, 44.04], [-1.64, -3.27, 44.01], [4.3, -10.57, 44.02], [0.85, -1.77, 44.04], [1.19, -12.03, 44.08], [1.19, -5.19, 44.08], [-0.82, -8.63, 43.45], [-0.82, -1.79, 43.45], [-2.76, -5.2, 42.87], [3.16, -8.62, 42.87], [1.2, -12.03, 42.28], [1.2, -5.19, 42.28], [-0.8, -8.62, 41.65], [-0.8, -1.78, 41.65], [2.03, -10.55, 41.73], [-3.92, -3.25, 41.72], [-0.46, -12.05, 41.69], [2.03, -3.71, 41.73], [2.01, -6.67, 41.72], [-0.46, -5.21, 41.69], [-1.78, -3.49, 40.37], [-1.78, -6.91, 40.36], [-4.74, -5.2, 40.36], [-1.78, -10.33, 40.37], [4.15, -10.33, 40.36], [1.18, -8.62, 40.36], [-5.59, -3.27, 39.0], [0.35, -10.57, 39.02], [2.82, -12.03, 39.03], [0.33, -6.69, 39.0], [0.35, -3.73, 39.02], [2.82, -5.19, 39.03], [-2.76, -5.19, 39.08], [3.17, -8.61, 39.08], [1.16, -12.05, 38.44], [1.16, -5.21, 38.44], [-0.79, -8.62, 37.87], [-0.79, -1.78, 37.87], [-2.74, -5.19, 37.28], [3.18, -8.61, 37.28], [1.17, -12.04, 36.64], [1.17, -5.2, 36.64], [-1.92, -3.71, 36.72], [-1.94, -6.67, 36.71], [-4.41, -5.21, 36.69], [4.01, -7.13, 36.72], [3.98, -10.09, 36.71], [1.51, -8.63, 36.69], [-0.08, -7.11, 35.39], [-0.21, -10.26, 35.21], [-2.75, -8.64, 35.22], [-5.79, -3.34, 35.35], [0.23, -3.49, 35.38], [-2.75, -1.76, 35.51], [-3.57, -6.68, 34.08], [-3.59, -3.76, 34.15], [-1.04, -5.21, 33.97], [1.67, -10.04, 33.92], [1.91, -7.06, 34.13], [4.28, -8.71, 34.09], [-0.92, -8.55, 33.39], [-0.83, -1.7, 34.2], [-2.77, -5.21, 33.49], [2.62, -8.57, 33.48], [1.48, -12.14, 33.17], [0.9, -5.11, 32.86], [-1.42, -8.54, 31.69], [-0.8, -1.55, 32.41], [-2.92, -5.15, 31.77], [2.74, -8.44, 31.74], [-0.8, -7.13, 30.84], [-0.81, -9.98, 30.77], [2.75, -5.13, 31.61], [-5.74, -3.57, 31.87], [-0.12, -3.01, 31.73], [-2.44, -1.43, 31.78], [-0.68, -11.98, 31.37], [3.97, -6.89, 28.65], [-0.02, -6.81, 28.69]], "largest_force_eV_per_A": 0.041}, "notes_on_the_results": {"warnings": ["Alone, the slab of RbLuS₂ has states deep in its gap, as a face that isn't fully reconstructed does. Its bare levels, the dipole and the work may therefore be far from a real surface's, and so may the line-up where the crystals hardly bond.", "Ag₂MoO₄'s bare levels, and so the dipole, are those of its partly filled plane, and may be far from a real surface's. So may the line-up, where the crystals hardly bond.", "The joined cell has rearranged, moving an atom of Rb in RbLuS₂ by 4.0 Å and an atom of Ag in Ag₂MoO₄ by 2.5 Å, and another search could end elsewhere.", "The crystals have begun to react or mix, and the values include that. These atoms have lost at least half of their shortest bonds to their own crystal, and are bonded to the other: 2 Ag of Ag₂MoO₄ (from O to S).", "Alone, the slab of RbLuS₂ has rearranged, moving an atom of Rb by 3.8 Å, much as in the joined cell. Its bare levels are that slab's, and the work is measured against it.", "Alone, the slab of Ag₂MoO₄ has rearranged, moving an atom of O by 1.6 Å, much as in the joined cell. Its bare levels are that slab's, and the work is measured against it."]}, "run_times": ["structure search with the learned potential PET-MAD and D3 (184 atoms): 707 s on 16 vCPUs (AMD EPYC).", "r²SCAN+rVV10 potentials and edges of a bulk crystal in our DFT code (4 atoms): 9 s on 16 vCPUs (AMD EPYC).", "HSE06 band edges of a bulk crystal in our DFT code (4 atoms): 22 s on 16 vCPUs (AMD EPYC).", "r²SCAN+rVV10 potentials and edges of a bulk crystal in our DFT code (14 atoms): 8 s on 16 vCPUs (Intel Xeon).", "HSE06 band edges of a bulk crystal in our DFT code (14 atoms): 13 s on 16 vCPUs (AMD EPYC).", "r²SCAN+rVV10 relaxation of a slab in our DFT code, 4 runs (72 to 184 atoms): 149 to 4,352 s each on 16 vCPUs (AMD EPYC).", "r²SCAN+rVV10 single point of a slab in our DFT code, 3 runs (72 to 184 atoms): 124 to 3,321 s each on 16 vCPUs (AMD EPYC, Intel Xeon).", "r²SCAN+rVV10 relaxation of a slab in our DFT code, 2 runs (112 atoms): 90 to 160 s each on 16 vCPUs (AMD EPYC).", "r²SCAN+rVV10 single point of a slab in our DFT code, 2 runs (112 atoms): 69 to 86 s each on 16 vCPUs (AMD EPYC)."]}